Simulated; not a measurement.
{"material": "Fm-3m LiCl(100) on Amm2 BaTiO₃(100)", "family": "junctions of semiconductors and insulators", "design": {"substrate": "BaTiO3 Amm2", "film": "LiCl", "fit": 1}, "method": "One abrupt interface between two stoichiometric slabs in vacuum, at 0 K, with the film strained to the substrate. Indices are on the axes of each space group's standard setting. Each crystal was relaxed beforehand in r²SCAN+rVV10 in VASP. The learned potential PET-MAD ranked its faces and endings, and with D3 chose the arrangement, and but for magnetic metals and some other magnets set the film's thinning and inner displacements and each slab's far face, which DFT holds as they are. r²SCAN+rVV10 in our DFT code (PAW, 480 eV, dipole correction) relaxed up to 6 Å on each side of the interface, and the same atoms of each slab alone, for up to three pairs of endings. The values are those of the pair with the highest work of separation less the cost of its two cuts, which is the potential's less what the bare slabs gain in DFT. Band edges are those of the unstrained bulk crystals in HSE06, plus any spin–orbit shift from r²SCAN in VASP, lined up by the atoms' potentials in each slab's middle, and followed to the interface along any field there.", "check_against_measurements": {"summary": "The valence offsets were compared with published measurements on 103 pairs, whatever face was measured, and the conduction offsets on 40, many of them derived from measured gaps. They were 0.91 and 0.93 eV off (root mean square). Half of the valence offsets were within 0.38 eV, but 19 missed by over 1 eV, and the worst by 3.9 eV. Sorted afterwards, those with a face that is said to be made neutral by a partly filled plane, or with a warning of a field, did no better than predicting no change, and those with a gap of over 6 eV were about 1.2 eV off. The work and the dipole are unchecked. About a fifth of the library was added after this comparison: most of its magnets, ordered alloys and semimetals, every crystal of over 24 atoms, and those with Pr, Nd or a noble gas.", "properties": {"valence offset": {"bar": "missed, with a mean error in a change of 0.92 eV, against a bar of 0.35 and 1.76 for predicting no change", "least_change_taken_as_resolved": "0.95 eV"}, "conduction offset": {"bar": "missed, with a mean error in a change of 0.70 eV, against a bar of 0.35 and 1.42 for predicting no change", "least_change_taken_as_resolved": "0.95 eV"}}}, "known_limit": "Our DFT code often warns that a k-mesh, which is shifted off Γ, lacks the crystal's symmetry. For 107 bulk crystals with that warning, the HSE06 gaps were within 0.1 eV of VASP's. Its effect on the slabs is untested.", "warnings": ["Nothing tests how far the two crystals would react in time, or whether this interface could be grown. Other faces, endings or oxygen contents can give very different values."], "caution": "Some of these results are doubtful; see the notes after them.", "substrate": {"formula": "BaTiO3", "space_group": "Amm2", "lattice_lengths_A": [3.972, 5.668, 5.683], "face": "(100)", "cells_in_the_ending": 1, "outer_planes_before_relaxing": "TiO₂, BaO at 2.0 Å", "on_the_relaxed_bare_face": "each element's outermost atom lies at a depth of 0.0 Å for O, 0.1 Å for Ti and 1.9 Å for Ba", "hse06_gap_eV": 3.52, "r2scan_rvv10_gap_without_spin_orbit_coupling_eV": 2.44, "spin_orbit_coupling_included": true, "bare_ionisation_energy_eV": 7.5, "bare_electron_affinity_eV": 3.99}, "film": {"formula": "LiCl", "space_group": "Fm-3m", "lattice_lengths_A": [5.083, 5.083, 5.083], "face": "(100)", "cells_in_the_ending": 1, "outer_planes_before_relaxing": "LiCl, LiCl at 2.5 Å", "on_the_relaxed_bare_face": "each element's outermost atom lies at a depth of 0.0 Å for Cl and 0.2 Å for Li", "note": "The lattice lengths are the unstrained crystal's, and the bare levels the strained film's.", "hse06_gap_eV": 7.89, "r2scan_rvv10_gap_without_spin_orbit_coupling_eV": 7.33, "spin_orbit_coupling_included": false, "bare_ionisation_energy_eV": 7.86, "bare_electron_affinity_eV": -0.03}, "fit": "5 cells of LiCl(100) on 4 of BaTiO₃(100), with [031] along [011], in 64.4 Å² and 180 atoms; the film is strained by +0.0% and −0.2% in the plane and +0.3% along its normal", "values": {"valence_offset_eV": 0.18, "conduction_offset_eV": 4.55, "work_of_separation_J_per_m2": 0.63, "shortest_distance_across_A": 1.99, "interface_dipole_eV": 0.54, "alignment": "staggered (type II), with the lower conduction edge in BaTiO₃ and the higher valence edge in LiCl"}, "standard_errors": {}, "definitions": {"valence_offset_eV": "The film's valence edge less the substrate's.", "conduction_offset_eV": "The film's conduction edge less the substrate's.", "work_of_separation_J_per_m2": "The energy to part the interface into two relaxed slabs, with the film still strained.", "shortest_distance_across_A": "The shortest distance between an atom of the substrate and one of the film.", "interface_dipole_eV": "How far joining raises the film's levels against the substrate's, from where a common vacuum level puts them."}, "search": ["the learned potential PET-MAD, with D3's dispersion, relaxed 32 placings of 2 pairs of endings, and has a work of separation of 0.69 J/m² for this one", "BaTiO₃ ends, before relaxing and in one cell of its face, in TiO₂, BaO at 2.0 Å", "LiCl ends, before relaxing and in one cell of its face, in LiCl, LiCl at 2.5 Å"], "other_endings": ["in the same DFT with BaTiO₃ ending in BaO, TiO₂ at 2.0 Å, which ranks 0.24 J/m² behind: valence offset −2.80 eV, conduction offset +1.58 eV, dipole +1.15 eV and work of separation 0.40 J/m², with a bare ionisation energy of 3.91 eV for BaTiO₃ and Li–O nearest across (its joined cell's furthest atom, of Li, moved 1.48 Å; less sure, for a rearranged joined cell)"], "bonding": "shortest distance across 1.99 Å (Li–O, the film's atom first); contacts within 1.17 times their covalent radii and 0.7 Å of both atoms' shortest: Li–O 6.2 per nm² at 1.99–2.00 Å, Cl–Ti 6.2 per nm² at 2.47–2.52 Å", "structure": {"cell_A": [[8.027, 0.0, 0.0], [0.021, 8.027, 0.0], [0.0, 0.0, 51.84]], "symbols": "Ba O Ti O O Ba O Ti O O Ba O Ti O O Ba O Ti O O Ba O Ti O O Ba O Ti O O Ba O Ti O O Ba O Ti O O Ba O Ti O O Ba O Ti O O Ba O Ti O O Ba O Ti O O Ba O Ti O O Ba O Ti O O Ba O Ti O O Ba O Ti O O Ba O Ti O O Ba O Ti O O Ba O Ti O O Ba O Ti O O Li Cl Li Cl Li Cl Li Cl Li Cl Li Cl Li Cl Li Cl Li Cl Li Cl Li Cl Li Cl Li Cl Li Cl Li Cl Li Cl Li Cl Li Cl Li Cl Li Cl Li Cl Li Cl Li Cl Li Cl Li Cl Li Cl Li Cl Li Cl Li Cl Li Cl Li Cl Li Cl Li Cl Li Cl Li Cl Li Cl Li Cl Li Cl Li Cl Li Cl", "substrate_atoms": 100, "positions_from_the_learned_potential_A": [[0.03, 8.02, 6.66], [2.07, 2.06, 6.61], [1.98, 1.97, 8.51], [2.05, 0.07, 8.52], [0.07, 2.05, 8.52], [0.01, 0.0, 10.56], [2.07, 2.06, 10.55], [1.97, 1.97, 12.52], [2.06, 0.08, 12.52], [0.09, 2.06, 12.52], [0.01, 0.01, 14.51], [2.07, 2.06, 14.51], [1.97, 1.97, 16.49], [2.06, 0.08, 16.49], [0.09, 2.06, 16.49], [0.01, 0.01, 18.48], [2.07, 2.06, 18.48], [1.94, 1.96, 20.44], [2.05, 0.1, 20.46], [0.1, 2.07, 20.45], [0.01, 0.0, 22.5], [2.03, 2.1, 22.45], [1.98, 1.89, 24.36], [2.16, 0.08, 24.32], [0.15, 2.03, 24.56], [0.02, 4.01, 6.66], [2.08, 6.08, 6.61], [1.99, 5.99, 8.51], [2.06, 4.08, 8.52], [0.08, 6.06, 8.52], [0.02, 4.02, 10.56], [2.08, 6.08, 10.55], [1.98, 5.98, 12.52], [2.07, 4.09, 12.52], [0.1, 6.07, 12.52], [0.02, 4.02, 14.51], [2.08, 6.08, 14.51], [1.98, 5.98, 16.49], [2.07, 4.09, 16.49], [0.1, 6.07, 16.49], [0.02, 4.02, 18.48], [2.08, 6.08, 18.48], [1.96, 5.95, 20.43], [2.07, 4.1, 20.45], [0.11, 6.07, 20.45], [0.01, 4.01, 22.57], [2.05, 6.04, 22.45], [2.0, 5.97, 24.36], [2.14, 4.14, 24.54], [0.19, 6.14, 24.56], [4.04, 8.02, 6.66], [6.08, 2.06, 6.61], [6.0, 1.97, 8.51], [6.06, 0.07, 8.52], [4.08, 2.05, 8.52], [4.02, 0.0, 10.56], [6.08, 2.06, 10.55], [5.98, 1.97, 12.52], [6.07, 0.08, 12.52], [4.1, 2.06, 12.52], [4.02, 0.01, 14.51], [6.08, 2.06, 14.51], [5.98, 1.97, 16.49], [6.07, 0.08, 16.49], [4.1, 2.06, 16.49], [4.02, 0.01, 18.48], [6.08, 2.06, 18.48], [5.98, 1.97, 20.45], [6.09, 0.11, 20.47], [4.12, 2.07, 20.47], [4.02, 0.0, 22.38], [6.13, 2.13, 22.44], [5.9, 1.91, 24.36], [6.04, 0.12, 24.3], [4.11, 2.02, 24.3], [4.03, 4.01, 6.66], [6.09, 6.08, 6.61], [6.01, 5.99, 8.51], [6.07, 4.08, 8.52], [4.09, 6.06, 8.52], [4.03, 4.02, 10.56], [6.09, 6.08, 10.55], [5.99, 5.98, 12.52], [6.08, 4.09, 12.52], [4.11, 6.07, 12.52], [4.03, 4.02, 14.51], [6.09, 6.08, 14.51], [5.99, 5.98, 16.49], [6.08, 4.09, 16.49], [4.11, 6.07, 16.49], [4.03, 4.02, 18.48], [6.09, 6.08, 18.48], [6.0, 5.95, 20.44], [6.1, 4.11, 20.45], [4.13, 6.06, 20.46], [4.03, 4.02, 22.5], [6.14, 6.05, 22.45], [5.93, 6.02, 24.37], [6.06, 4.19, 24.56], [4.14, 6.17, 24.32], [0.12, 4.09, 45.05], [0.93, 6.49, 45.23], [0.93, 6.5, 42.68], [0.11, 4.08, 42.62], [0.11, 4.09, 40.1], [0.92, 6.49, 40.1], [0.92, 6.49, 37.55], [0.11, 4.09, 37.55], [0.11, 4.09, 35.0], [0.92, 6.49, 35.0], [0.92, 6.49, 32.45], [0.11, 4.09, 32.45], [0.12, 4.09, 29.91], [0.89, 6.54, 29.91], [0.16, 6.26, 26.56], [0.14, 4.11, 27.45], [1.72, 0.88, 45.05], [2.52, 3.28, 45.23], [2.53, 3.29, 42.68], [1.71, 0.87, 42.62], [1.71, 0.88, 40.1], [2.52, 3.28, 40.1], [2.52, 3.28, 37.55], [1.71, 0.88, 37.55], [1.71, 0.88, 35.0], [2.52, 3.28, 35.0], [2.52, 3.28, 32.45], [1.71, 0.88, 32.45], [1.74, 0.89, 30.02], [2.56, 3.31, 29.91], [2.28, 4.02, 26.53], [2.37, 1.71, 26.83], [4.93, 2.48, 45.05], [5.74, 4.89, 45.23], [5.75, 4.89, 42.68], [4.93, 2.48, 42.62], [4.93, 2.48, 40.1], [5.74, 4.89, 40.1], [5.74, 4.89, 37.55], [4.93, 2.48, 37.55], [4.93, 2.48, 35.0], [5.74, 4.89, 35.0], [5.74, 4.89, 32.45], [4.93, 2.48, 32.45], [4.94, 2.45, 30.01], [5.69, 4.86, 29.9], [6.03, 4.17, 26.58], [5.75, 1.88, 26.83], [6.55, 7.3, 45.05], [7.33, 1.68, 45.23], [7.34, 1.68, 42.68], [6.54, 7.29, 42.62], [6.54, 7.3, 40.1], [7.33, 1.68, 40.1], [7.33, 1.68, 37.55], [6.54, 7.3, 37.55], [6.54, 7.3, 35.0], [7.33, 1.68, 35.0], [7.33, 1.68, 32.45], [6.54, 7.3, 32.45], [6.52, 7.29, 30.02], [7.36, 1.64, 29.9], [0.04, 1.98, 26.56], [5.9, 6.51, 26.81], [3.33, 5.69, 45.05], [4.12, 0.07, 45.23], [4.13, 0.08, 42.68], [3.33, 5.69, 42.62], [3.33, 5.69, 40.1], [4.12, 0.07, 40.1], [4.12, 0.07, 37.55], [3.33, 5.69, 37.55], [3.33, 5.69, 35.0], [4.12, 0.07, 35.0], [4.12, 0.07, 32.45], [3.33, 5.69, 32.45], [3.32, 5.72, 30.03], [4.12, 0.07, 29.87], [3.94, 7.98, 25.72], [2.5, 6.33, 26.82]], "relaxed_positions_A": [[0.03, 8.02, 6.66], [2.07, 2.06, 6.61], [1.98, 1.97, 8.51], [2.05, 0.07, 8.52], [0.07, 2.05, 8.52], [0.01, 0.0, 10.56], [2.07, 2.06, 10.55], [1.97, 1.97, 12.52], [2.06, 0.08, 12.52], [0.09, 2.06, 12.52], [0.01, 0.01, 14.51], [2.07, 2.06, 14.51], [1.97, 1.97, 16.49], [2.06, 0.08, 16.49], [0.09, 2.06, 16.49], [0.01, 0.01, 18.48], [2.07, 2.06, 18.48], [1.94, 1.97, 20.45], [2.04, 0.1, 20.46], [0.09, 2.07, 20.45], [0.0, -0.0, 22.5], [2.03, 2.1, 22.44], [1.99, 1.88, 24.36], [2.16, 0.08, 24.31], [0.15, 2.02, 24.55], [0.02, 4.01, 6.66], [2.08, 6.08, 6.61], [1.99, 5.99, 8.51], [2.06, 4.08, 8.52], [0.08, 6.06, 8.52], [0.02, 4.02, 10.56], [2.08, 6.08, 10.55], [1.98, 5.98, 12.52], [2.07, 4.09, 12.52], [0.1, 6.07, 12.52], [0.02, 4.02, 14.51], [2.08, 6.08, 14.51], [1.98, 5.98, 16.49], [2.07, 4.09, 16.49], [0.1, 6.07, 16.49], [0.02, 4.02, 18.48], [2.08, 6.08, 18.48], [1.96, 5.95, 20.45], [2.06, 4.1, 20.45], [0.1, 6.06, 20.45], [0.01, 4.01, 22.59], [2.05, 6.03, 22.45], [2.0, 5.97, 24.37], [2.14, 4.14, 24.54], [0.18, 6.14, 24.55], [4.04, 8.02, 6.66], [6.08, 2.06, 6.61], [6.0, 1.97, 8.51], [6.06, 0.07, 8.52], [4.08, 2.05, 8.52], [4.02, 0.0, 10.56], [6.08, 2.06, 10.55], [5.98, 1.97, 12.52], [6.07, 0.08, 12.52], [4.1, 2.06, 12.52], [4.02, 0.01, 14.51], [6.08, 2.06, 14.51], [5.98, 1.97, 16.49], [6.07, 0.08, 16.49], [4.1, 2.06, 16.49], [4.02, 0.01, 18.48], [6.08, 2.06, 18.48], [5.98, 1.97, 20.46], [6.08, 0.1, 20.47], [4.12, 2.07, 20.47], [4.02, 0.0, 22.37], [6.13, 2.12, 22.45], [5.9, 1.9, 24.36], [6.02, 0.11, 24.3], [4.1, 2.01, 24.3], [4.03, 4.01, 6.66], [6.09, 6.08, 6.61], [6.01, 5.99, 8.51], [6.07, 4.08, 8.52], [4.09, 6.06, 8.52], [4.03, 4.02, 10.56], [6.09, 6.08, 10.55], [5.99, 5.98, 12.52], [6.08, 4.09, 12.52], [4.11, 6.07, 12.52], [4.03, 4.02, 14.51], [6.09, 6.08, 14.51], [5.99, 5.98, 16.49], [6.08, 4.09, 16.49], [4.11, 6.07, 16.49], [4.03, 4.02, 18.48], [6.09, 6.08, 18.48], [6.0, 5.95, 20.45], [6.09, 4.1, 20.45], [4.13, 6.06, 20.46], [4.02, 4.02, 22.5], [6.14, 6.05, 22.45], [5.93, 6.01, 24.37], [6.05, 4.18, 24.56], [4.13, 6.17, 24.31], [0.12, 4.1, 45.1], [0.93, 6.5, 45.27], [0.94, 6.51, 42.73], [0.12, 4.1, 42.67], [0.12, 4.1, 40.15], [0.93, 6.51, 40.15], [0.93, 6.51, 37.6], [0.12, 4.1, 37.6], [0.12, 4.1, 35.05], [0.93, 6.51, 35.05], [0.93, 6.51, 32.5], [0.12, 4.1, 32.5], [0.12, 4.1, 29.95], [0.9, 6.55, 29.93], [0.14, 6.26, 26.54], [0.13, 4.12, 27.46], [1.72, 0.89, 45.1], [2.53, 3.29, 45.27], [2.53, 3.3, 42.73], [1.71, 0.88, 42.67], [1.71, 0.89, 40.15], [2.52, 3.3, 40.15], [2.52, 3.3, 37.6], [1.71, 0.89, 37.6], [1.71, 0.89, 35.05], [2.52, 3.3, 35.05], [2.52, 3.3, 32.5], [1.71, 0.89, 32.5], [1.74, 0.9, 30.07], [2.57, 3.32, 29.93], [2.27, 4.03, 26.53], [2.37, 1.73, 26.82], [4.93, 2.49, 45.1], [5.74, 4.9, 45.27], [5.75, 4.91, 42.73], [4.93, 2.49, 42.67], [4.93, 2.49, 40.15], [5.74, 4.9, 40.15], [5.74, 4.9, 37.6], [4.93, 2.49, 37.6], [4.93, 2.49, 35.05], [5.74, 4.9, 35.05], [5.74, 4.9, 32.5], [4.93, 2.49, 32.5], [4.94, 2.46, 30.07], [5.7, 4.87, 29.92], [6.03, 4.15, 26.56], [5.76, 1.86, 26.82], [6.55, 7.31, 45.1], [7.34, 1.69, 45.27], [7.35, 1.69, 42.73], [6.55, 7.31, 42.67], [6.55, 7.31, 40.15], [7.34, 1.69, 40.15], [7.34, 1.69, 37.6], [6.55, 7.31, 37.6], [6.55, 7.31, 35.05], [7.34, 1.69, 35.05], [7.34, 1.69, 32.5], [6.55, 7.31, 32.5], [6.52, 7.29, 30.07], [7.36, 1.65, 29.93], [0.05, 1.99, 26.55], [5.88, 6.49, 26.81], [3.34, 5.7, 45.1], [4.12, 0.08, 45.27], [4.13, 0.09, 42.73], [3.33, 5.7, 42.67], [3.33, 5.7, 40.15], [4.12, 0.08, 40.15], [4.12, 0.08, 37.6], [3.33, 5.7, 37.6], [3.33, 5.7, 35.05], [4.12, 0.08, 35.05], [4.12, 0.08, 32.5], [3.33, 5.7, 32.5], [3.32, 5.73, 30.07], [4.12, 0.08, 29.89], [3.96, 7.97, 25.71], [2.48, 6.35, 26.81]], "largest_force_eV_per_A": 0.046}, "notes_on_the_results": {"warnings": ["The joined cell has rearranged, moving an atom of Li in LiCl by 1.7 Å, and another search could end elsewhere."]}, "run_times": ["structure search with the learned potential PET-MAD and D3 (180 atoms): 657 s on 16 vCPUs (AMD EPYC).", "r²SCAN+rVV10 potentials and edges of a bulk crystal in our DFT code, 2 runs (2 to 5 atoms): 7 to 17 s each on 16 vCPUs (AMD EPYC, Intel Xeon).", "HSE06 band edges of a bulk crystal in our DFT code, 2 runs (2 to 5 atoms): 4 to 19 s each on 16 vCPUs (AMD EPYC, Intel Xeon).", "r²SCAN+rVV10 relaxation of a slab in our DFT code, 5 runs (80 to 180 atoms): 22 to 775 s each on 16 vCPUs (AMD EPYC, Intel Xeon).", "r²SCAN+rVV10 single point of a slab in our DFT code, 5 runs (80 to 180 atoms): 44 to 678 s each on 16 vCPUs (AMD EPYC, Intel Xeon)."]}